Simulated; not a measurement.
{"material": "P2₁/m HfS₃(001) on R-3m Bi₂Te₂Se(0001)", "family": "junctions of semiconductors and insulators", "design": {"substrate": "Bi2Te2Se", "film": "HfS3", "fit": 1}, "method": "One abrupt interface between two stoichiometric slabs in vacuum, at 0 K, with the film strained to the substrate. Indices are on the axes of each space group's standard setting. Each crystal was relaxed beforehand in r²SCAN+rVV10 in VASP. The learned potential PET-MAD ranked its faces and endings, and with D3 chose the arrangement, and but for magnetic metals and some other magnets set the film's thinning and inner displacements and each slab's far face, which DFT holds as they are. r²SCAN+rVV10 in our DFT code (PAW, 480 eV, dipole correction) relaxed up to 6 Å on each side of the interface, and the same atoms of each slab alone, for up to three pairs of endings. The values are those of the pair with the highest work of separation less the cost of its two cuts, which is the potential's less what the bare slabs gain in DFT. Band edges are those of the unstrained bulk crystals in HSE06, plus any spin–orbit shift, lined up by the atoms' potentials in each slab's middle, and followed to the interface along any field there. The spin–orbit shifts of Bi₂Te₂Se are HSE06's own, on that build. They're how far the whole zone's edges move, against the mean potential, when the coupling is turned on. The spin–orbit shifts of HfS₃ are from r²SCAN in VASP. For HfS₃, VASP's first run ended with a residual of over 0.02 in its density, so the shifts are a second's, which left the kinetic energy's density unmixed.", "check_against_measurements": {"summary": "The valence offsets were compared with published measurements on 103 pairs, whatever face was measured, and the conduction offsets on 40, many of them derived from measured gaps. They were 0.91 and 0.93 eV off (root mean square). Half of the valence offsets were within 0.38 eV, but 19 missed by over 1 eV, and the worst by 3.9 eV. Sorted afterwards, those with a face that is said to be made neutral by a partly filled plane, or with a warning of a field, did no better than predicting no change, and those with a gap of over 6 eV were about 1.2 eV off. The work and the dipole are unchecked. About a fifth of the library was added after this comparison: most of its magnets, ordered alloys and semimetals, every crystal of over 24 atoms, and those with Pr, Nd or a noble gas.", "properties": {"valence offset": {"bar": "missed, with a mean error in a change of 0.92 eV, against a bar of 0.35 and 1.76 for predicting no change", "least_change_taken_as_resolved": "0.95 eV"}, "conduction offset": {"bar": "missed, with a mean error in a change of 0.70 eV, against a bar of 0.35 and 1.42 for predicting no change", "least_change_taken_as_resolved": "0.95 eV"}}}, "known_limit": "Our DFT code often warns that a k-mesh, which is shifted off Γ, lacks the crystal's symmetry. For 107 bulk crystals with that warning, the HSE06 gaps were within 0.1 eV of VASP's. Its effect on the slabs is untested.", "warnings": ["Nothing tests how far the two crystals would react in time, or whether this interface could be grown. Other faces, endings or oxygen contents can give very different values."], "caution": "Some of these results are doubtful; see the notes after them.", "substrate": {"formula": "Bi2Te2Se", "space_group": "R-3m", "lattice_lengths_A": [4.306, 4.306, 30.945], "face": "(0001)", "cells_in_the_ending": 1, "outer_planes_before_relaxing": "Te, Bi at 1.8 Å", "on_the_relaxed_bare_face": "each element's outermost atom lies at a depth of 0.0 Å for Te, 1.8 Å for Bi and 3.6 Å for Se", "hse06_gap_eV": 0.24, "r2scan_rvv10_gap_without_spin_orbit_coupling_eV": 0.54, "spin_orbit_coupling_included": true, "bare_ionisation_energy_eV": 5.41, "bare_electron_affinity_eV": 5.17}, "film": {"formula": "HfS3", "space_group": "P2_1/m", "lattice_lengths_A": [5.096, 3.591, 8.996], "face": "(001)", "cells_in_the_ending": 1, "outer_planes_before_relaxing": "S₂, Hf at 1.6 Å, S at 2.5 Å", "on_the_relaxed_bare_face": "each element's outermost atom lies at a depth of 0.0 Å for S and 1.5 Å for Hf", "note": "The lattice lengths are the unstrained crystal's, and the bare levels the strained film's.", "hse06_gap_eV": 1.93, "r2scan_rvv10_gap_without_spin_orbit_coupling_eV": 1.41, "spin_orbit_coupling_included": true, "bare_ionisation_energy_eV": 6.61, "bare_electron_affinity_eV": 4.68}, "fit": "6 cells of HfS₃(001) on 7 of Bi₂Te₂Se(0001), with [010] along [10-10], in 112.4 Å² and 249 atoms; the film is strained by +3.9% and −1.4% in the plane and −1.1% along its normal", "values": {"valence_offset_eV": -1.27, "conduction_offset_eV": 0.42, "work_of_separation_J_per_m2": 0.29, "shortest_distance_across_A": 3.73, "interface_dipole_eV": -0.07, "alignment": "straddling (type I), with the lower conduction edge in Bi₂Te₂Se and the higher valence edge in Bi₂Te₂Se"}, "standard_errors": {}, "definitions": {"valence_offset_eV": "The film's valence edge less the substrate's.", "conduction_offset_eV": "The film's conduction edge less the substrate's.", "work_of_separation_J_per_m2": "The energy to part the interface into two relaxed slabs, with the film still strained.", "shortest_distance_across_A": "The shortest distance between an atom of the substrate and one of the film.", "interface_dipole_eV": "How far joining raises the film's levels against the substrate's, from where a common vacuum level puts them."}, "search": ["the learned potential PET-MAD, with D3's dispersion, relaxed 32 placings, and has a work of separation of 0.31 J/m² for this one", "Bi₂Te₂Se ends, before relaxing and in one cell of its face, in Te, Bi at 1.8 Å", "HfS₃ ends, before relaxing and in one cell of its face, in S₂, Hf at 1.6 Å, S at 2.5 Å"], "other_endings": [], "bonding": "shortest distance across 3.73 Å (S–Te, the film's atom first); contacts within 1.17 times their covalent radii and 0.7 Å of both atoms' shortest: none", "structure": {"cell_A": [[0.0, 7.459, 0.0], [-15.072, -3.729, 0.0], [0.0, 0.0, 69.12]], "symbols": "Te Bi Se Bi Te Te Bi Se Bi Te Te Bi Se Bi Te Te Bi Se Bi Te Te Bi Se Bi Te Te Bi Se Bi Te Te Bi Se Bi Te Te Bi Se Bi Te Te Bi Se Bi Te Te Bi Se Bi Te Te Bi Se Bi Te Te Bi Se Bi Te Te Bi Se Bi Te Te Bi Se Bi Te Te Bi Se Bi Te Te Bi Se Bi Te Te Bi Se Bi Te Te Bi Se Bi Te Te Bi Se Bi Te Te Bi Se Bi Te Te Bi Se Bi Te S S Hf S S Hf S S S S Hf S S Hf S S S S Hf S S Hf S S S S Hf S S Hf S S S S Hf S S Hf S S S S Hf S S Hf S S S S Hf S S Hf S S S S Hf S S Hf S S S S Hf S S Hf S S S S Hf S S Hf S S S S Hf S S Hf S S S S Hf S S Hf S S S S Hf S S Hf S S S S Hf S S Hf S S S S Hf S S Hf S S S S Hf S S Hf S S S S Hf S S Hf S S S S Hf S S Hf S S", "substrate_atoms": 105, "positions_from_the_learned_potential_A": [[-12.91, 0.0, 7.35], [-10.76, 1.25, 9.11], [-12.91, 2.49, 10.96], [-8.61, 0.0, 12.79], [-10.77, 1.24, 14.55], [-12.92, 2.49, 17.66], [-8.61, 0.0, 19.42], [-10.77, 1.24, 21.26], [-12.92, 2.49, 23.11], [-10.77, 3.73, 24.87], [-10.77, 1.24, 27.97], [-12.92, 2.49, 29.73], [-12.92, -0.0, 31.55], [-10.78, 1.22, 33.4], [-12.91, 2.47, 35.15], [-8.6, 0.0, 7.35], [-6.45, 1.25, 9.11], [-8.61, 2.49, 10.96], [-4.31, 0.0, 12.79], [-6.46, 1.24, 14.55], [-8.61, 2.49, 17.66], [-4.31, 0.0, 19.42], [-6.46, 1.24, 21.26], [-8.61, 2.49, 23.11], [-6.46, 3.73, 24.87], [-6.46, 1.24, 27.97], [-8.61, 2.49, 29.73], [-8.62, -0.0, 31.54], [-6.47, 1.22, 33.41], [-8.62, 2.47, 35.14], [-10.76, 3.73, 7.35], [-8.61, 4.98, 9.11], [-10.76, -1.24, 10.96], [-6.46, 3.73, 12.79], [-8.61, 4.97, 14.55], [-10.77, -1.24, 17.66], [-6.46, 3.73, 19.42], [-8.61, 4.97, 21.26], [-10.77, -1.24, 23.11], [-8.61, -0.0, 24.87], [-8.61, 4.97, 27.97], [-10.77, -1.24, 29.73], [-10.77, 3.73, 31.54], [-8.63, 4.95, 33.41], [-10.78, -1.26, 35.15], [-4.3, 0.0, 7.35], [-2.15, 1.25, 9.11], [-4.3, 2.49, 10.96], [-0.0, 0.0, 12.79], [-2.15, 1.24, 14.55], [-4.31, 2.49, 17.66], [-0.0, 0.0, 19.42], [-2.15, 1.24, 21.26], [-4.31, 2.49, 23.11], [-2.15, 3.73, 24.87], [-2.15, 1.24, 27.97], [-4.31, 2.49, 29.73], [-4.31, -0.0, 31.55], [-2.17, 1.22, 33.41], [-4.32, 2.47, 35.14], [-6.45, 3.73, 7.35], [-4.3, 4.98, 9.11], [-6.45, -1.24, 10.96], [-2.15, 3.73, 12.79], [-4.31, 4.97, 14.55], [-6.46, -1.24, 17.66], [-2.15, 3.73, 19.42], [-4.31, 4.97, 21.26], [-6.46, -1.24, 23.11], [-4.31, -0.0, 24.87], [-4.31, 4.97, 27.97], [-6.46, -1.24, 29.73], [-6.46, 3.73, 31.56], [-4.32, 4.96, 33.42], [-6.48, -1.25, 35.16], [-15.06, -3.72, 7.35], [-12.91, -2.48, 9.11], [-15.07, -1.24, 10.96], [-10.77, 3.73, 12.79], [-12.92, -2.49, 14.55], [-15.07, -1.24, 17.66], [-10.77, 3.73, 19.42], [-12.92, -2.49, 21.26], [-0.0, 2.49, 23.11], [-12.92, -0.0, 24.87], [-12.92, -2.49, 27.97], [-0.0, 2.49, 29.73], [-0.0, 7.45, 31.54], [-12.93, -2.51, 33.41], [-0.01, 2.47, 35.14], [-2.14, 3.73, 7.35], [-15.07, 1.25, 9.11], [-2.15, 6.22, 10.96], [-12.92, 0.0, 12.79], [-0.0, 4.97, 14.55], [-2.15, 6.22, 17.66], [-12.92, 0.0, 19.42], [-0.0, 4.97, 21.26], [-2.15, 6.22, 23.11], [-0.0, 7.46, 24.87], [-15.07, 1.24, 27.97], [-2.15, 6.22, 29.73], [-2.16, 3.73, 31.56], [-0.01, 4.96, 33.42], [-2.15, 6.2, 35.18], [-5.26, 2.46, 61.75], [-8.22, 2.44, 61.77], [-9.24, 0.58, 60.25], [-6.73, 0.58, 59.31], [-9.24, 2.45, 58.44], [-6.73, 2.45, 57.5], [-7.77, 0.59, 55.99], [-5.7, 0.57, 55.98], [-9.12, 2.47, 52.95], [-7.05, 2.44, 52.95], [-8.08, 0.59, 51.44], [-5.57, 0.58, 50.5], [-8.08, 2.45, 49.61], [-5.57, 2.45, 48.68], [-6.61, 0.59, 47.17], [-9.57, 0.57, 47.16], [-7.96, 2.47, 44.12], [-5.89, 2.44, 44.13], [-6.92, 0.59, 42.61], [-9.43, 0.59, 41.68], [-6.91, 2.45, 40.8], [-9.42, 2.45, 39.87], [-5.44, 0.6, 38.36], [-8.4, 0.57, 38.35], [-0.24, 2.46, 61.75], [-3.19, 2.44, 61.77], [-4.22, 0.58, 60.25], [-1.71, 0.58, 59.31], [-4.22, 2.45, 58.44], [-1.71, 2.45, 57.5], [-2.75, 0.59, 55.99], [-0.68, 0.57, 55.98], [-4.09, 2.47, 52.95], [-2.02, 2.44, 52.95], [-3.05, 0.59, 51.44], [-0.54, 0.58, 50.5], [-3.06, 2.45, 49.61], [-0.55, 2.45, 48.68], [-1.59, 0.59, 47.17], [-4.54, 0.57, 47.16], [-2.93, 2.47, 44.12], [-0.86, 2.44, 44.13], [-1.89, 0.59, 42.61], [-4.4, 0.59, 41.68], [-1.89, 2.45, 40.8], [-4.4, 2.45, 39.87], [-0.42, 0.58, 38.36], [-3.37, 0.58, 38.35], [-10.29, -1.27, 61.75], [-13.24, -1.29, 61.77], [-14.27, -3.15, 60.25], [-11.76, 4.31, 59.31], [-14.27, -1.28, 58.44], [-11.76, -1.28, 57.5], [-12.8, -3.14, 55.99], [-10.73, 4.3, 55.98], [-14.14, -1.26, 52.95], [-12.07, -1.29, 52.95], [-13.1, -3.14, 51.44], [-10.59, 4.31, 50.5], [-13.11, -1.28, 49.61], [-10.6, -1.28, 48.68], [-11.63, 4.32, 47.17], [-14.59, -3.16, 47.16], [-12.98, -1.26, 44.12], [-10.91, -1.29, 44.13], [-11.94, 4.31, 42.61], [-14.45, -3.14, 41.68], [-11.94, -1.28, 40.8], [-14.45, -1.28, 39.87], [-10.47, 4.31, 38.36], [-13.41, -3.13, 38.36], [-5.26, -1.27, 61.75], [-8.22, -1.29, 61.77], [-9.24, 4.31, 60.25], [-6.73, 4.31, 59.31], [-9.24, -1.28, 58.44], [-6.73, -1.28, 57.5], [-7.77, 4.32, 55.99], [-5.7, 4.3, 55.98], [-9.12, -1.26, 52.95], [-7.05, -1.29, 52.95], [-8.08, 4.31, 51.44], [-5.57, 4.31, 50.5], [-8.08, -1.28, 49.61], [-5.57, -1.28, 48.68], [-6.61, 4.32, 47.17], [-9.57, 4.3, 47.16], [-7.96, -1.26, 44.12], [-5.89, -1.29, 44.13], [-6.92, 4.31, 42.61], [-9.43, 4.32, 41.68], [-6.91, -1.28, 40.8], [-9.43, -1.28, 39.87], [-5.44, 4.32, 38.36], [-8.39, 4.33, 38.35], [-0.24, 6.19, 61.75], [-3.19, 6.16, 61.77], [-4.22, 4.31, 60.25], [-1.71, 4.31, 59.31], [-4.22, 6.17, 58.44], [-1.71, 6.18, 57.5], [-2.75, 4.32, 55.99], [-0.68, 4.3, 55.98], [-4.09, 6.2, 52.95], [-2.02, 6.17, 52.95], [-3.05, 4.31, 51.44], [-0.54, 4.31, 50.5], [-3.06, 6.18, 49.61], [-0.55, 6.18, 48.68], [-1.59, 4.32, 47.17], [-4.54, 4.3, 47.16], [-2.93, 6.2, 44.12], [-0.86, 6.17, 44.13], [-1.89, 4.31, 42.61], [-4.4, 4.32, 41.68], [-1.89, 6.18, 40.8], [-4.4, 6.18, 39.87], [-0.42, 4.34, 38.36], [-3.37, 4.31, 38.35], [-10.29, 2.46, 61.75], [-13.24, 2.44, 61.77], [-14.27, 0.58, 60.25], [-11.76, 0.58, 59.31], [-14.27, 2.45, 58.44], [-11.76, 2.45, 57.5], [-12.8, 0.59, 55.99], [-10.73, 0.57, 55.98], [-14.14, 2.47, 52.95], [-12.07, 2.44, 52.95], [-13.1, 0.59, 51.44], [-10.59, 0.58, 50.5], [-13.11, 2.45, 49.61], [-10.6, 2.45, 48.68], [-11.63, 0.59, 47.17], [-14.59, 0.57, 47.16], [-12.98, 2.47, 44.12], [-10.91, 2.44, 44.13], [-11.94, 0.59, 42.61], [-14.45, 0.59, 41.68], [-11.93, 2.45, 40.8], [-14.44, 2.45, 39.88], [-10.47, 0.61, 38.36], [-13.42, 0.57, 38.35]], "relaxed_positions_A": [[-12.91, 0.0, 7.35], [-10.76, 1.25, 9.11], [-12.91, 2.49, 10.96], [-8.61, 0.0, 12.79], [-10.77, 1.24, 14.55], [-12.92, 2.49, 17.66], [-8.61, 0.0, 19.42], [-10.77, 1.24, 21.26], [-12.92, 2.49, 23.11], [-10.77, 3.73, 24.87], [-10.77, 1.24, 27.97], [-12.92, 2.49, 29.73], [-12.92, -0.01, 31.57], [-10.77, 1.22, 33.4], [-12.91, 2.47, 35.16], [-8.6, 0.0, 7.35], [-6.45, 1.25, 9.11], [-8.61, 2.49, 10.96], [-4.31, 0.0, 12.79], [-6.46, 1.24, 14.55], [-8.61, 2.49, 17.66], [-4.31, 0.0, 19.42], [-6.46, 1.24, 21.26], [-8.61, 2.49, 23.11], [-6.46, 3.73, 24.87], [-6.46, 1.24, 27.97], [-8.61, 2.49, 29.73], [-8.62, -0.01, 31.57], [-6.46, 1.22, 33.41], [-8.62, 2.47, 35.15], [-10.76, 3.73, 7.35], [-8.61, 4.98, 9.11], [-10.76, -1.24, 10.96], [-6.46, 3.73, 12.79], [-8.61, 4.97, 14.55], [-10.77, -1.24, 17.66], [-6.46, 3.73, 19.42], [-8.61, 4.97, 21.26], [-10.77, -1.24, 23.11], [-8.61, 0.0, 24.87], [-8.61, 4.97, 27.97], [-10.77, -1.24, 29.73], [-10.76, 3.72, 31.57], [-8.62, 4.96, 33.41], [-10.78, -1.26, 35.15], [-4.3, 0.0, 7.35], [-2.15, 1.25, 9.11], [-4.3, 2.49, 10.96], [0.0, 0.0, 12.79], [-2.15, 1.24, 14.55], [-4.31, 2.49, 17.66], [0.0, 0.0, 19.42], [-2.15, 1.24, 21.26], [-4.31, 2.49, 23.11], [-2.15, 3.73, 24.87], [-2.15, 1.24, 27.97], [-4.31, 2.49, 29.73], [-4.31, -0.01, 31.57], [-2.16, 1.22, 33.41], [-4.31, 2.46, 35.15], [-6.45, 3.73, 7.35], [-4.3, 4.98, 9.11], [-6.45, -1.24, 10.96], [-2.15, 3.73, 12.79], [-4.31, 4.97, 14.55], [-6.46, -1.24, 17.66], [-2.15, 3.73, 19.42], [-4.31, 4.97, 21.26], [-6.46, -1.24, 23.11], [-4.31, 0.0, 24.87], [-4.31, 4.97, 27.97], [-6.46, -1.24, 29.73], [-6.46, 3.72, 31.58], [-4.31, 4.96, 33.43], [-6.47, -1.26, 35.17], [-15.06, -3.72, 7.35], [-12.91, -2.48, 9.11], [-15.07, -1.24, 10.96], [-10.77, 3.73, 12.79], [-12.92, -2.49, 14.55], [-15.07, -1.24, 17.66], [-10.77, 3.73, 19.42], [-12.92, -2.49, 21.26], [0.0, 2.49, 23.11], [-12.92, 0.0, 24.87], [-12.92, -2.49, 27.97], [0.0, 2.49, 29.73], [-0.0, 7.45, 31.57], [-12.92, -2.51, 33.4], [0.0, 2.47, 35.15], [-2.14, 3.73, 7.35], [-15.07, 1.25, 9.11], [-2.15, 6.22, 10.96], [-12.92, 0.0, 12.79], [0.0, 4.97, 14.55], [-2.15, 6.22, 17.66], [-12.92, 0.0, 19.42], [0.0, 4.97, 21.26], [-2.15, 6.22, 23.11], [0.0, 7.46, 24.87], [-15.07, 1.24, 27.97], [-2.15, 6.22, 29.73], [-2.16, 3.72, 31.58], [-0.0, 4.96, 33.42], [-2.15, 6.2, 35.18], [-5.26, 2.46, 61.8], [-8.21, 2.44, 61.81], [-9.24, 0.58, 60.29], [-6.73, 0.58, 59.36], [-9.24, 2.45, 58.48], [-6.73, 2.45, 57.55], [-7.77, 0.6, 56.04], [-5.7, 0.57, 56.02], [-9.12, 2.47, 52.99], [-7.05, 2.44, 53.0], [-8.08, 0.59, 51.48], [-5.56, 0.58, 50.54], [-8.08, 2.45, 49.66], [-5.57, 2.45, 48.72], [-6.61, 0.6, 47.21], [-9.56, 0.57, 47.2], [-7.95, 2.47, 44.17], [-5.88, 2.44, 44.17], [-6.91, 0.59, 42.66], [-9.43, 0.59, 41.72], [-6.91, 2.45, 40.83], [-9.42, 2.45, 39.89], [-5.44, 0.6, 38.37], [-8.39, 0.57, 38.36], [-0.24, 2.46, 61.8], [-3.19, 2.44, 61.81], [-4.22, 0.58, 60.29], [-1.71, 0.58, 59.36], [-4.22, 2.45, 58.48], [-1.71, 2.45, 57.55], [-2.75, 0.6, 56.04], [-0.68, 0.57, 56.02], [-4.09, 2.47, 52.99], [-2.02, 2.44, 53.0], [-3.05, 0.59, 51.48], [-0.54, 0.58, 50.54], [-3.06, 2.45, 49.66], [-0.55, 2.45, 48.72], [-1.58, 0.6, 47.21], [-4.54, 0.57, 47.2], [-2.93, 2.47, 44.17], [-0.86, 2.44, 44.17], [-1.89, 0.59, 42.66], [-4.4, 0.59, 41.72], [-1.89, 2.45, 40.83], [-4.4, 2.45, 39.89], [-0.42, 0.58, 38.37], [-3.37, 0.59, 38.37], [-10.28, -1.27, 61.8], [-13.24, -1.29, 61.81], [-14.27, -3.14, 60.29], [-11.75, 4.31, 59.36], [-14.27, -1.28, 58.48], [-11.76, -1.28, 57.55], [-12.79, -3.13, 56.04], [-10.73, 4.3, 56.02], [-14.14, -1.26, 52.99], [-12.07, -1.29, 53.0], [-13.1, -3.14, 51.48], [-10.59, 4.31, 50.54], [-13.1, -1.28, 49.66], [-10.59, -1.28, 48.72], [-11.63, 4.33, 47.21], [-14.59, -3.16, 47.2], [-12.98, -1.26, 44.17], [-10.91, -1.29, 44.17], [-11.94, 4.32, 42.66], [-14.45, -3.14, 41.72], [-11.94, -1.28, 40.83], [-14.46, -1.28, 39.89], [-10.46, 4.3, 38.37], [-13.41, -3.12, 38.37], [-5.26, -1.27, 61.8], [-8.21, -1.29, 61.81], [-9.24, 4.31, 60.29], [-6.73, 4.31, 59.36], [-9.24, -1.28, 58.48], [-6.73, -1.28, 57.55], [-7.77, 4.33, 56.04], [-5.7, 4.3, 56.02], [-9.12, -1.26, 52.99], [-7.05, -1.29, 53.0], [-8.08, 4.32, 51.48], [-5.56, 4.31, 50.54], [-8.08, -1.28, 49.66], [-5.57, -1.28, 48.72], [-6.61, 4.33, 47.21], [-9.56, 4.3, 47.2], [-7.95, -1.26, 44.17], [-5.88, -1.29, 44.17], [-6.91, 4.32, 42.66], [-9.43, 4.32, 41.72], [-6.92, -1.28, 40.83], [-9.43, -1.28, 39.88], [-5.44, 4.31, 38.37], [-8.39, 4.33, 38.37], [-0.24, 6.19, 61.8], [-3.19, 6.17, 61.81], [-4.22, 4.31, 60.29], [-1.71, 4.31, 59.36], [-4.22, 6.18, 58.48], [-1.71, 6.18, 57.55], [-2.75, 4.33, 56.04], [-0.68, 4.3, 56.02], [-4.09, 6.2, 52.99], [-2.02, 6.17, 53.0], [-3.05, 4.32, 51.48], [-0.54, 4.31, 50.54], [-3.06, 6.18, 49.66], [-0.55, 6.18, 48.72], [-1.58, 4.33, 47.21], [-4.54, 4.3, 47.2], [-2.93, 6.2, 44.17], [-0.86, 6.17, 44.17], [-1.89, 4.32, 42.66], [-4.4, 4.32, 41.72], [-1.89, 6.18, 40.83], [-4.4, 6.18, 39.88], [-0.42, 4.33, 38.37], [-3.37, 4.31, 38.37], [-10.28, 2.46, 61.8], [-13.24, 2.44, 61.81], [-14.27, 0.58, 60.29], [-11.75, 0.58, 59.36], [-14.27, 2.45, 58.48], [-11.76, 2.45, 57.55], [-12.79, 0.6, 56.04], [-10.73, 0.57, 56.02], [-14.14, 2.47, 52.99], [-12.07, 2.44, 53.0], [-13.1, 0.59, 51.48], [-10.59, 0.58, 50.54], [-13.1, 2.45, 49.66], [-10.59, 2.45, 48.72], [-11.63, 0.6, 47.21], [-14.59, 0.57, 47.2], [-12.98, 2.47, 44.17], [-10.91, 2.44, 44.17], [-11.94, 0.59, 42.66], [-14.45, 0.59, 41.72], [-11.94, 2.45, 40.83], [-14.44, 2.45, 39.88], [-10.47, 0.61, 38.37], [-13.42, 0.57, 38.37]], "largest_force_eV_per_A": 0.036}, "notes_on_the_results": {"warnings": ["Spin–orbit coupling may close or invert Bi₂Te₂Se's gap, so its edges may be out by a few tenths of an eV.", "The comparison with measurements had no search of the whole zone, and took every spin–orbit shift from r²SCAN, so it doesn't test how the edges of Bi₂Te₂Se are found here."]}, "run_times": ["structure search with the learned potential PET-MAD and D3 (249 atoms): 278 s on 16 vCPUs (AMD EPYC).", "r²SCAN+rVV10 potentials and edges of a bulk crystal in our DFT code, 2 runs (5 to 8 atoms): 7 to 8 s each on 16 vCPUs (AMD EPYC, Intel Xeon).", "HSE06 band edges of a bulk crystal in our DFT code, 2 runs (5 to 8 atoms): 10 to 13 s each on 16 vCPUs (AMD EPYC, Intel Xeon).", "r²SCAN+rVV10 relaxation of a slab in our DFT code, 3 runs (105 to 249 atoms): 141 to 935 s each on 16 vCPUs (Intel Xeon).", "r²SCAN+rVV10 single point of a slab in our DFT code (249 atoms): 486 s on 60 vCPUs (Intel Xeon).", "r²SCAN+rVV10 single point of a slab in our DFT code, 2 runs (105 to 144 atoms): 88 to 137 s each on 16 vCPUs (AMD EPYC, Intel Xeon).", "HSE06 band edges of Bi₂Te₂Se, at listed points and over the zone, in our DFT code (5 atoms): 17 s on 16 vCPUs (Intel Xeon).", "HSE06 band edges of Bi₂Te₂Se over the zone, without and with spin–orbit coupling, each started from r²SCAN, in our DFT code (5 atoms): 172 s on 16 vCPUs (Intel Xeon).", "HSE06 band edges of HfS₃, at listed points and over the zone, in our DFT code (8 atoms): 8 s on 16 vCPUs (AMD EPYC)."]}